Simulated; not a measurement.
{"formula": "Y3Ir4P4", "space_group": "Immm", "property": "plasma frequency and Fermi velocity", "method": {"name": "r²SCAN", "program": "The DFT code and BoltzTraP2 26.3.1", "known_error": "In our tests on 28 metals, its plasma frequencies missed the measured ones by 13% in the median and were mostly too high, most of all in the magnets Fe and FeSn, at 1.7 and 2.6 times the measured."}, "notes": ["BoltzTraP2 interpolated the bands from 507 irreducible k-points. The sums over the Fermi surface are at 300 K, without spin–orbit coupling. The plasma frequency is Drude's, unscreened. All electrons are taken to have one mean free path λ, which isn't calculated. Correlations that make electrons heavier are left out."], "values": {"plasma_frequency_eV": 2.59, "rms_fermi_velocity_1e5_m_per_s": 4.0, "resistivity_times_mean_free_path_1e-16_ohm_m2": 32.3, "lowest_plasma_frequency_eV": 1.73, "highest_plasma_frequency_eV": 3.13, "resistivity_times_mean_free_path_along_best_axis_1e-16_ohm_m2": 23.2, "resistivity_times_mean_free_path_along_worst_axis_1e-16_ohm_m2": 89.2}, "structure": {"cell": {"a": 3.931, "b": 4.049, "c": 23.795}, "sites": [["Y", "2a", 0, 0, 0], ["Y", "4j", 0.5, 0, 0.3543], ["Ir", "4i", 0, 0, 0.2456], ["Ir", "4j", 0.5, 0, 0.0951], ["P", "4i", 0, 0, 0.4507], ["P", "4j", 0.5, 0, 0.1912]], "relaxed_in": "r²SCAN", "starting_structure": "a guess, made by putting other elements into another crystal's structure, and relaxing or resizing it with learned potentials"}, "ground_state": {"method": "r²SCAN", "program": "dft", "energy_above_hull_meV_per_atom": 18, "magnetic_order": "none"}, "notes_on_the_results": {"notes": ["The plasma frequency is 3.13 eV along a, 2.71 along b and 1.73 along c, with a root mean square of 2.59. On their own k-mesh, these sums have 0.28 states per eV and atom at the Fermi level.", "The resistivity times λ is 23.2 × 10⁻¹⁶ Ω m² along a, 26.0 along b and 89.2 along c, with a harmonic mean of 32.3."]}, "run_times": {"this_property": ["r²SCAN single point with band energies, 5 runs (11 atoms, 240 k-points): from 11 s (bands at 86 k-points) to 20 s (bands at 320 k-points) on 16 vCPUs (AMD EPYC), summing to 79 s.", "BoltzTraP2, band interpolation and Boltzmann transport, 3 runs (11 atoms, 5 bands): from 4 s (86 irreducible k-points) to 5 s (507 irreducible k-points) on 4 vCPUs (AMD EPYC), summing to 14 s.", "Together these used 22 vCPU-minutes."]}}